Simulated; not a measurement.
{"series": "O replaced by 2 Br (1/2 for each (1×1) cell), on bare (110) faces of the class: oxide", "what_changes": "the material, and with it the slab's cell and thickness", "about": "These values are gathered from the members' own records, and the series may have further members that aren't given here. A pair of members is compared in the methods that have both. The methods disagree on it if two put it in opposite orders, each by more than any stated margin, and it's otherwise too close to tell if one is within that margin. Signs are counted likewise. A percentage is null where the mean size is within the margin. Agreement between methods doesn't show that they're right.", "quantities": [{"quantity": "the mean energy of O(surface) + 2 HBr(g) → 2 Br(surface) + H₂O(g), in eV", "methods_and_checks": ["r²SCAN+rVV10, on the lowest structures that a search on learned potentials and DFT's relaxations found. A mean or a change counts from the starting surface. RPBE, rev-vdW-DF2 and HSE06 are single points on the r²SCAN+rVV10 structures and lattice, and of those only rev-vdW-DF2 has dispersion. The cell keeps the untreated lattice, so a modified layer can be strained. Energies have no zero-point, thermal or spin–orbit terms, and none is a barrier. These values haven't been checked against measurements."], "members": [{"member": "bare rutile GeO₂(110), at 2.8 per nm²", "note": "The added atoms lie on the surface, and break none of its back bonds.", "r²SCAN+rVV10": -1.1, "RPBE": -0.12, "rev-vdW-DF2": -0.94, "HSE06": -0.68}, {"member": "bare rutile SnO₂(110), at 2.3 per nm²", "note": "The added atoms lie on the surface, and break none of its back bonds.", "r²SCAN+rVV10": -2.49, "RPBE": -1.41, "rev-vdW-DF2": -2.16, "HSE06": -2.11}, {"member": "bare rutile TiO₂(110), at 2.6 per nm²", "note": "Back bonds broken in the cell, besides those of the atoms that were exchanged: 1. Added atoms that lie beneath a neighbour: 0.", "r²SCAN+rVV10": -1.07, "RPBE": -0.12, "rev-vdW-DF2": -0.9, "HSE06": -0.62}], "agreement": {"margin": 0.03, "all methods": {"on_each_member's_sign": {"agree": 3, "disagree": 0}, "on_each_pair's_order": {"agree": 2, "disagree": 0, "too_close_to_tell": 1}}, "RPBE against r²SCAN+rVV10": {"on_each_member's_sign": {"agree": 3, "disagree": 0}, "on_each_pair's_order": {"agree": 2, "disagree": 0, "too_close_to_tell": 1}, "mean_difference": 1.0, "mean_absolute_difference_as_percent_of_the_mean_size": 64.6, "mean_absolute_difference_in_changes_between_members_as_percent_of_their_mean_size": 9.2}, "rev-vdW-DF2 against r²SCAN+rVV10": {"on_each_member's_sign": {"agree": 3, "disagree": 0}, "on_each_pair's_order": {"agree": 2, "disagree": 0, "too_close_to_tell": 1}, "mean_difference": 0.22, "mean_absolute_difference_as_percent_of_the_mean_size": 14.2, "mean_absolute_difference_in_changes_between_members_as_percent_of_their_mean_size": 12.0}, "HSE06 against r²SCAN+rVV10": {"on_each_member's_sign": {"agree": 3, "disagree": 0}, "on_each_pair's_order": {"agree": 2, "disagree": 0, "too_close_to_tell": 1}, "mean_difference": 0.417, "mean_absolute_difference_as_percent_of_the_mean_size": 26.8, "mean_absolute_difference_in_changes_between_members_as_percent_of_their_mean_size": 4.9}}}, {"quantity": "the rise of the vacuum level over the slab's inside, in eV", "methods_and_checks": [{"for": ["bare rutile GeO₂(110), at 2.8 per nm²", "bare rutile SnO₂(110), at 2.3 per nm²"], "about": "r²SCAN+rVV10, on the lowest structures that a search on learned potentials and DFT's relaxations found. A mean or a change counts from the starting surface. RPBE, rev-vdW-DF2 and HSE06 are single points on the r²SCAN+rVV10 structures and lattice, and of those only rev-vdW-DF2 has dispersion. The cell keeps the untreated lattice, so a modified layer can be strained. Energies have no zero-point, thermal or spin–orbit terms, and none is a barrier. These values haven't been checked against measurements."}, {"for": ["bare rutile TiO₂(110), at 2.6 per nm²"], "about": "r²SCAN+rVV10, on the lowest structures that a search on learned potentials and DFT's relaxations found. A mean or a change counts from the starting surface. RPBE, rev-vdW-DF2 and HSE06 are single points on the r²SCAN+rVV10 structures and lattice, and of those only rev-vdW-DF2 has dispersion. The cell keeps the untreated lattice, so a modified layer can be strained. Energies have no zero-point, thermal or spin–orbit terms, and none is a barrier. These values haven't been checked against measurements. A rebuilt layer's shift of levels depends on the structure that its search ended in, which all the methods share. In 76 such layers a second search moved it by a mean 22% (0.24 eV) in r²SCAN+rVV10, and by up to 2 eV, with a change of sign. It moved 78 plain overlayers' shifts by a mean 4%, and seven of those by 0.05 to 0.5 eV."}], "members": [{"member": "bare rutile GeO₂(110), at 2.8 per nm²", "r²SCAN+rVV10": -0.21, "RPBE": -0.17, "rev-vdW-DF2": -0.28, "HSE06": -0.24}, {"member": "bare rutile SnO₂(110), at 2.3 per nm²", "r²SCAN+rVV10": 0.1, "RPBE": 0.15, "rev-vdW-DF2": 0.03, "HSE06": 0.06}, {"member": "bare rutile TiO₂(110), at 2.6 per nm²", "r²SCAN+rVV10": 0.78, "RPBE": 0.78, "rev-vdW-DF2": 0.64, "HSE06": 0.81}], "agreement": {"margin": 0.03, "all methods": {"on_each_member's_sign": {"agree": 2, "disagree": 0, "too_close_to_tell": 1}, "on_each_pair's_order": {"agree": 3, "disagree": 0}}, "RPBE against r²SCAN+rVV10": {"on_each_member's_sign": {"agree": 3, "disagree": 0}, "on_each_pair's_order": {"agree": 3, "disagree": 0}, "mean_difference": 0.03, "mean_absolute_difference_as_percent_of_the_mean_size": 8.3, "mean_absolute_difference_in_changes_between_members_as_percent_of_their_mean_size": 5.1}, "rev-vdW-DF2 against r²SCAN+rVV10": {"on_each_member's_sign": {"agree": 2, "disagree": 0, "too_close_to_tell": 1}, "on_each_pair's_order": {"agree": 3, "disagree": 0}, "mean_difference": -0.0933, "mean_absolute_difference_as_percent_of_the_mean_size": 25.7, "mean_absolute_difference_in_changes_between_members_as_percent_of_their_mean_size": 7.1}, "HSE06 against r²SCAN+rVV10": {"on_each_member's_sign": {"agree": 3, "disagree": 0}, "on_each_pair's_order": {"agree": 3, "disagree": 0}, "mean_difference": -0.0133, "mean_absolute_difference_as_percent_of_the_mean_size": 9.2, "mean_absolute_difference_in_changes_between_members_as_percent_of_their_mean_size": 7.1}}}]}